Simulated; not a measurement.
{"property": "cleavage with guests", "host": "Rh", "host_structure": "fcc", "plane": "(1 1 1)", "guest": "Zn on Rh sites", "coverage": "4.0 per nm², which is 1 in 4 of the plane's own cells", "series": ["The cleavage of fcc Rh on (1 1 1), with guests on Rh sites, 1 in 4 cells", "The cleavage of fcc Rh on (1 1 1), with Zn on Rh sites"], "definition": "The guests lie in an ordered sheet at the cut. The work of separation is the energy to part the crystal at a cut, per unit area, and so is the sum of the two new faces' energies. The rigid one moves the two sides apart with no atom relaxed, and the traction is its slope with the opening. The relaxed work's change for each guest is the guest's energy on the new face less that in the crystal, which is the segregation energy in Rice and Wang's theory of embrittlement. A negative one weakens the crystal. The number of guests is fixed, as in a fast fracture, and every cell is neutral. The relaxed work takes them from their lowest form in the crystal to their lowest on a face, and the rigid one parts the crystal as it has relaxed around them. The rigid values are those of one cut. The cut one layer further along, or one that leaves the guests on the other half, can be weaker. Other defects of the same atoms in the crystal, such as an interstitial guest beside a vacancy, weren't searched, and may be lower. The z axis is the plane's normal, so a slab's upper face is (1 1 1).", "method": "r²SCAN in VASP 6.6.1 (a patched build), on 28 sites that are 15.4 Å thick, in a cell of 5.37 × 5.37 Å at 60°, with about 12.5 Å of vacuum once they're apart. The learned potential PET-MAD ranked the plane's cuts, of which r²SCAN's lowest was taken, and searched the clean faces for a reconstruction in this cell. It then relaxed the guest from the faces' outermost Rh sites, and from each sort of Rh site in the crystal, in 22 relaxations. r²SCAN relaxed the lowest forms, and every value and structure here is DFT's. In the crystal the plane's lattice and the cell's lean were held, and its height relaxed on the coarser mesh, so the traction at no opening isn't quite zero. The guest was given no moment of its own in its relaxations. In the guest's relaxations, the host's own atoms were given moments only on a face whose clean form has some. Proposed forms in which a layer peels off, or a whole dense plane of a clean face slides onto other sites, were left out, since in a metastable crystal they begin another phase. The slab's middle, with 4 of its atoms, was held as in the crystal. The rest was relaxed on 25 k-points, and the energy is on 75 k-points, with Methfessel–Paxton smearing of 0.16 eV and, where its faces differ, a dipole correction. A relaxation had that only if the slab has a gap and its two vacuum levels differ by over 1 eV. The closed cell has the same points in the plane, and its cut was opened by lengthening its third vector, with fewer points along that as it opens, which can move the curve's tail by up to 3% of the work. All values are from plane waves to 600 eV and the PAW datasets Rh_sv_GW and Zn_GW. Stresses were corrected for the basis's Pulay stress. Moments, parallel on each face, were tried on any d elements among the atoms that lose bonds. A magnetic state is given if it's over 4 meV lower, so where moments are just setting in, a traction can be too high by a few per cent of the peak. PBEsol, RPBE and r²SCAN+rVV10 repeated the key energies, and the traction at r²SCAN's peak, as single points on its structures, strained to their own lattices, but for r²SCAN+rVV10, which is on r²SCAN's. The other functionals had the starting moments of r²SCAN's magnetic states, and tried no others. Bader's charges are from critic2. Neighbours are listed out to 3.28 Å, or to 1.22 times the nearest one's distance if that is more, and gaps are those on the k-mesh. There is no spin–orbit coupling, zero-point motion or temperature.", "known_errors": "On the cases calculated so far, the main method missed its check against published measurements, most of them taken from abstracts or at second hand: against solutes' measured enthalpies of segregation to elements' surfaces, the sign was right in 63 of 69. The size was off by 85% (0.33 eV) at the median of 30, and typically 1.7 times the measured one, and the order was right in 87% of the pairs whose measurements differ by over 30%. In a few tests, a finer k-mesh, a thicker slab or single points in a second code, our DFT code, moved a guest's change in the relaxed work by about 0.01 eV, or under 1% of its cell's work. A harder search of 9 random cases moved none by over 0.01 eV. Those forms are included, but a face, or a guest on a site, may have a lower one too. The changes in the rigid work and the traction depend far more on the guest's form, and on how it lies to the cut: with N in AlN, two equally low forms give the first as 0.0 and −1.0 eV. ", "doubts": ["Some of these results are doubtful; see the notes after them."], "change_in_the_relaxed_work_eV_per_guest": {"r2SCAN": -0.35, "PBEsol": -0.44, "RPBE": -0.38, "r2SCAN+rVV10": -0.41}, "agreement_on_that_change": "The methods agree on the sign. They span 0.09 eV, or 23% of their mean size.", "change_in_the_relaxed_work_percent": {"r2SCAN": -5.0, "PBEsol": -5.9, "RPBE": -6.4, "r2SCAN+rVV10": -5.0}, "change_in_the_rigid_work_eV_per_guest": {"r2SCAN": -0.34, "PBEsol": -0.42, "RPBE": -0.35, "r2SCAN+rVV10": -0.39}, "change_in_the_peak_traction_percent": {"r2SCAN": -5.4, "PBEsol": -6.9, "RPBE": -7.4, "r2SCAN+rVV10": -5.4}, "agreement_on_the_traction's_change": "The methods agree on the sign. They span 2 percentage points, or 32% of their mean size.", "relaxed_work_of_separation_J_per_m2": {"with_guests": {"r2SCAN": 4.31, "PBEsol": 4.62, "RPBE": 3.42, "r2SCAN+rVV10": 5.06}, "clean": {"r2SCAN": 4.54, "PBEsol": 4.91, "RPBE": 3.65, "r2SCAN+rVV10": 5.32}}, "peak_traction_GPa": {"with_guests": {"r2SCAN": 32.7, "PBEsol": 35.2, "RPBE": 27.6, "r2SCAN+rVV10": 35.1}, "clean": {"r2SCAN": 34.5, "PBEsol": 37.8, "RPBE": 29.8, "r2SCAN+rVV10": 37.1}}, "cut": {"bonds_broken_in_the_cell": "12 Rh–Rh of 2.69 Å", "outermost_atoms": "4 Rh on both faces", "gap_between_its_atomic_planes_ang": 2.19}, "perfect_crystal_r2SCAN": {"space_group": "Fm-3m (225)", "conventional_cell_to_which_the_indices_refer": {"a_ang": 3.8}, "atoms": [{"element": "Rh", "neighbours_ang": "12 Rh at 2.687", "bader_charge_e": 0.0}]}, "guest_in_the_crystal_r2SCAN": {"distance_from_the_cut's_middle_ang": 1.1, "neighbours_ang": "12 Rh at 2.689", "bader_charge_e": 0.57, "expansion_along_the_normal_on_the_coarser_mesh_ang": 0.02, "that_on_the_finer_mesh_estimated_from_its_remaining_stress_ang": -0.01, "starts_on_the_coarser_mesh": [{"start": "one of the search's", "ended": "as the one given"}], "structure": {"cell_ang": [[5.374, 0.0, 0.0], [2.687, 4.654, 0.0], [-2.687, -1.551, 15.378]], "atoms_ang": ["Rh 1.344 0.776 1.082", "Rh 2.687 1.552 3.291", "Rh 4.031 2.327 5.491", "Rh 5.375 3.103 7.690", "Rh 6.718 3.879 9.871", "Rh 8.056 4.651 12.085", "Rh 2.682 3.106 1.095", "Rh 4.031 3.878 3.291", "Rh 5.375 4.654 5.491", "Rh 6.718 5.429 7.690", "Rh 8.062 6.206 9.890", "Rh 9.405 6.988 12.085", "Rh 10.749 7.757 14.279", "Rh 4.031 0.769 1.095", "Rh 5.374 1.552 3.291", "Rh 6.718 2.328 5.491", "Rh 8.061 3.103 7.690", "Rh 9.405 3.879 9.890", "Rh 10.754 4.651 12.085", "Rh 12.092 5.430 14.279", "Rh 5.380 3.106 1.095", "Rh 6.718 3.879 3.310", "Rh 8.061 4.654 5.491", "Rh 9.405 5.430 7.690", "Rh 10.748 6.206 9.890", "Rh 12.092 6.981 12.099", "Rh 13.436 7.757 14.279", "Zn 9.405 5.430 14.279"]}}, "guest_on_a_face_r2SCAN": {"face": "upper", "height_over_the_host's_outermost_atom_ang": 0.12, "neighbours_ang": "6 Rh at 2.690, 3 Rh at 2.743", "bader_charge_e": 0.45, "work_function_eV": {"upper_face": 4.96, "lower_face": 5.15}, "starts_on_the_coarser_mesh": [{"start": "one of the search's", "ended": "as the one given"}], "structure": {"cell_ang": [[5.374, 0.0, 0.0], [2.687, 4.654, 0.0], [0.0, 0.0, 25.7]], "atoms_ang": ["Rh 1.344 0.775 6.295", "Rh 2.688 1.551 8.444", "Rh 4.031 2.327 10.630", "Rh 5.375 3.102 12.832", "Rh 6.718 3.878 14.998", "Rh 8.066 4.656 17.217", "Rh 2.687 3.103 6.300", "Rh 4.031 3.877 8.444", "Rh 5.373 4.655 10.620", "Rh 6.718 5.430 12.832", "Rh 8.061 6.206 15.043", "Rh 9.405 6.976 17.217", "Rh 10.751 7.756 19.359", "Rh 4.031 0.775 6.300", "Rh 5.374 1.551 8.444", "Rh 6.718 2.325 10.620", "Rh 8.062 3.102 12.832", "Rh 9.405 3.878 15.043", "Rh 10.745 4.656 17.217", "Rh 12.092 5.432 19.359", "Rh 5.375 3.103 6.300", "Rh 6.718 3.878 8.444", "Rh 8.063 4.655 10.620", "Rh 9.405 5.430 12.832", "Rh 10.749 6.206 15.043", "Rh 12.092 6.981 17.222", "Rh 13.434 7.756 19.359", "Zn 9.405 5.430 19.482"]}}, "clean_slab_r2SCAN": {"work_function_eV": 5.12, "largest_move_from_the_crystal's_sites_ang": 0.05}, "rigid_opening_with_guests_r2SCAN": {"columns": ["opening_ang", "energy_J_per_m2", "traction_GPa", "largest_moment_muB"], "rows": ["0 | 0.0 | 0.48 | –", "0.25 | 0.414 | 27.6 | –", "0.45 | 1.032 | 32.7 | –", "0.65 | 1.674 | 30.9 | –", "0.9 | 2.38 | 25.5 | –", "1.4 | 3.363 | 14.4 | –", "2.2 | 4.061 | 4.78 | 0.4", "apart | 4.378 | – | 0.4"]}, "rigid_opening_clean_r2SCAN": {"columns": ["opening_ang", "energy_J_per_m2", "traction_GPa"], "rows": ["0 | 0.0 | 0.17", "0.25 | 0.437 | 29.2", "0.45 | 1.093 | 34.5", "0.65 | 1.77 | 32.6", "0.9 | 2.513 | 26.8", "1.4 | 3.545 | 15.1", "2.2 | 4.276 | 4.88", "apart | 4.594 | –"]}, "notes_on_the_results": {"doubts": ["From either of two starts, a single point for PBEsol's value kept under half the moments of the state that it repeats, so it may be another magnetic state's.", "From either of two starts, a single point for RPBE's value kept under half the moments of the state that it repeats, so it may be another magnetic state's.", "r²SCAN gave the host's atoms at the faces moments of up to 0.4 μB, though the crystal isn't a magnet. It tends to overstate metals' magnetism."]}, "run_times": ["r²SCAN relaxation of the crystal, in VASP (1 atoms): 168 s on 16 vCPUs (AMD EPYC).", "a search of cuts and their faces on the learned potential PET-MAD (7 atoms): 60 s on 16 vCPUs (Intel Xeon).", "r²SCAN relaxation of a slab, in VASP (7 atoms): 399 s on 16 vCPUs (AMD EPYC).", "r²SCAN trial of moments, in VASP (7 atoms): 632 s on 16 vCPUs (AMD EPYC).", "r²SCAN relaxation of a slab, from a shake, in VASP (7 atoms): 745 s on 16 vCPUs (AMD EPYC).", "a search of faces in a wider cell on the learned potential PET-MAD (28 atoms): 215 s on 16 vCPUs (AMD EPYC).", "r²SCAN relaxation of a slab, in VASP, 2 runs (28 atoms): 482 to 3,465 s each on 32 vCPUs (AMD EPYC, Intel Xeon).", "r²SCAN trial of moments, in VASP (28 atoms): 1,344 s on 32 vCPUs (AMD EPYC).", "r²SCAN relaxation of a slab, from a shake, in VASP (28 atoms): 6,677 s on 32 vCPUs (AMD EPYC).", "a search of a guest's sites on the learned potential PET-MAD (28 atoms): 66 s on 16 vCPUs (AMD EPYC).", "r²SCAN single point of the closed cell, in VASP, 3 runs (28 atoms): 384 to 1,252 s each on 32 vCPUs (AMD EPYC, Intel Xeon).", "r²SCAN single point of a slab, in VASP, 4 runs (28 atoms): 1,616 to 4,399 s each on 32 vCPUs (AMD EPYC, Intel Xeon).", "r²SCAN single point of a partly opened cut, in VASP, 12 runs (28 atoms): 842 to 6,280 s each on 32 vCPUs (AMD EPYC, Intel Xeon).", "PBEsol relaxation of the crystal, in VASP (1 atoms): 27 s on 16 vCPUs (AMD EPYC).", "PBEsol single point of the closed cell, in VASP, 2 runs (28 atoms): 449 to 501 s each on 32 vCPUs (AMD EPYC, Intel Xeon).", "PBEsol single point of a slab, in VASP, 5 runs (28 atoms): 475 to 8,100 s each on 32 vCPUs (AMD EPYC, Intel Xeon).", "PBEsol single point of a partly opened cut, in VASP, 2 runs (28 atoms): 564 to 918 s each on 32 vCPUs (AMD EPYC).", "RPBE relaxation of the crystal, in VASP (1 atoms): 35 s on 16 vCPUs (AMD EPYC).", "RPBE single point of the closed cell, in VASP, 2 runs (28 atoms): 401 to 731 s each on 32 vCPUs (AMD EPYC).", "RPBE single point of a slab, in VASP, 5 runs (28 atoms): 646 to 4,424 s each on 32 vCPUs (AMD EPYC, Intel Xeon).", "RPBE single point of a partly opened cut, in VASP, 2 runs (28 atoms): 749 to 758 s each on 32 vCPUs (AMD EPYC, Intel Xeon).", "r²SCAN+rVV10 single point of the closed cell, in VASP, 2 runs (28 atoms): 573 to 789 s each on 32 vCPUs (AMD EPYC).", "r²SCAN+rVV10 single point of a slab, in VASP, 4 runs (28 atoms): 882 to 3,062 s each on 32 vCPUs (AMD EPYC, Intel Xeon).", "r²SCAN+rVV10 single point of a partly opened cut, in VASP, 2 runs (28 atoms): 1,178 to 1,814 s each on 32 vCPUs (AMD EPYC).", "r²SCAN relaxation of the crystal with its guest, in VASP (28 atoms): 1,093 s on 32 vCPUs (AMD EPYC)."]}